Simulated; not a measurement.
{"series": "Wet etching by water, helped by H₃PO₄, with 3 further water molecules: SiR with three bridges to the cage Si₄O₆", "what_changes": "the group R on the centre", "about": "These values are gathered from the members' own records, and the series may have further members that aren't given here. A pair of members is compared in the methods that have both. The methods disagree on it if two put it in opposite orders, each by more than any stated margin, and it's otherwise too close to tell if one is within that margin. Signs are counted likewise. A percentage is null where the mean size is within the margin. Agreement between methods doesn't show that they're right.", "quantities": [{"quantity": "the free-energy barrier at 25 °C, in kJ/mol, as the largest rise from the separate reactants, their complex or an intermediate", "methods_and_checks": ["Each cluster is a free molecule, whose name gives the bond that breaks after a dash, or as atoms 1 and 2 of its SMILES, and one step's rate isn't a film's etch rate. The functionals' values are def2-TZVPD single points by PySCF 2.15.1, in SMD water unless another continuum is named, on B3LYP-D4's structures, which a learned potential proposed, and with B3LYP-D4's vibrations. Any CCSD(T) is Psi4 1.11's DLPNO, with MP2's correction to the basis limit and ωB97M-V's solvation. The separate reactants are the cluster alone, and the etchant with its waters, each at 1 mol/L but for water, which is pure. Every method's barrier is along the path whose top is the lowest found by ωB97M-V, though it may start from a minimum beside that path, and every method's highest free energy is on that same path, which needn't be the lowest by the other methods. These calculations missed their check against measurements. ωB97M-V's barriers are 13 kJ/mol (17%) off on average for molecules in water, and order 49 of 53 clearly different pairs rightly, but its differences are about as far off as the measured ones are large. Against films' etch rates it's 27 kJ/mol (30%) off for Si, Ge and their compounds, and 44 (54%) too low for metals' oxides. It orders only 24 of 35 clear pairs of films rightly, and wrongly makes nitride faster than silica in dilute HF, and Ge slower than Si in H₂O₂.", "Water's own path also runs in such a bath, so a barrier above water's doesn't mean that this etchant slows the step."], "members": [{"member": "Si(OH)–O at a corner of the cage Si₄O₆, whose other corners bear H", "note": "Associative.", "ωB97M-V": 63.0, "PBE0-D3(BJ)": 57.7, "r²SCAN-D4": 53.0, "LC-ωPBE-D3(BJ)": 56.0, "ωB97M-V in C-PCM": 69.7}, {"member": "SiF–O at a corner of the cage Si₄O₆, whose other corners bear H", "note": "Associative.", "ωB97M-V": 40.5, "PBE0-D3(BJ)": 36.2, "r²SCAN-D4": 31.7, "LC-ωPBE-D3(BJ)": 33.8, "ωB97M-V in C-PCM": 51.6}, {"member": "SiH–O at a corner of the cage Si₄O₆, whose other corners bear H", "note": "Associative. Its record lists a doubt.", "ωB97M-V": 55.3, "ωB97M-V in C-PCM": 63.2}, {"member": "Si(CH₃)–O at a corner of the cage Si₄O₆, whose other corners bear H", "note": "Direct.", "ωB97M-V": 76.5, "PBE0-D3(BJ)": 73.2, "r²SCAN-D4": 67.3, "LC-ωPBE-D3(BJ)": 72.3, "ωB97M-V in C-PCM": 78.4}]}, {"quantity": "the path's highest free energy above the separate reactants at 25 °C, in kJ/mol", "methods_and_checks": ["Each cluster is a free molecule, whose name gives the bond that breaks after a dash, or as atoms 1 and 2 of its SMILES, and one step's rate isn't a film's etch rate. The functionals' values are def2-TZVPD single points by PySCF 2.15.1, in SMD water unless another continuum is named, on B3LYP-D4's structures, which a learned potential proposed, and with B3LYP-D4's vibrations. Any CCSD(T) is Psi4 1.11's DLPNO, with MP2's correction to the basis limit and ωB97M-V's solvation. The separate reactants are the cluster alone, and the etchant with its waters, each at 1 mol/L but for water, which is pure. Every method's barrier is along the path whose top is the lowest found by ωB97M-V, though it may start from a minimum beside that path, and every method's highest free energy is on that same path, which needn't be the lowest by the other methods. These calculations missed their check against measurements. ωB97M-V's barriers are 13 kJ/mol (17%) off on average for molecules in water, and order 49 of 53 clearly different pairs rightly, but its differences are about as far off as the measured ones are large. Against films' etch rates it's 27 kJ/mol (30%) off for Si, Ge and their compounds, and 44 (54%) too low for metals' oxides. It orders only 24 of 35 clear pairs of films rightly, and wrongly makes nitride faster than silica in dilute HF, and Ge slower than Si in H₂O₂.", "Water's own path also runs in such a bath, so a barrier above water's doesn't mean that this etchant slows the step."], "members": [{"member": "Si(OH)–O at a corner of the cage Si₄O₆, whose other corners bear H", "ωB97M-V": 63.0, "PBE0-D3(BJ)": 57.7, "r²SCAN-D4": 53.0, "LC-ωPBE-D3(BJ)": 56.0, "ωB97M-V in C-PCM": 69.7}, {"member": "SiF–O at a corner of the cage Si₄O₆, whose other corners bear H", "ωB97M-V": 40.5, "PBE0-D3(BJ)": 36.2, "r²SCAN-D4": 31.7, "LC-ωPBE-D3(BJ)": 33.8, "ωB97M-V in C-PCM": 51.6}, {"member": "SiH–O at a corner of the cage Si₄O₆, whose other corners bear H", "ωB97M-V": 55.3, "ωB97M-V in C-PCM": 63.2}, {"member": "Si(CH₃)–O at a corner of the cage Si₄O₆, whose other corners bear H", "ωB97M-V": 76.5, "PBE0-D3(BJ)": 73.2, "r²SCAN-D4": 67.3, "LC-ωPBE-D3(BJ)": 72.3, "ωB97M-V in C-PCM": 78.4}]}]}